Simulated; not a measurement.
{"material": "amorphous Si₇₉Y₁₅Al₆ oxynitride with 30% N", "family": "silicate, aluminate and oxynitride glasses", "design": {"Al": 6, "Mg": 0, "Sr": 0, "La": 0, "Y": 15, "Sc": 0, "Ta": 0, "Ti": 0, "nitrogen": 30}, "nominal_atomic_percent": {"Si": 29.84, "Y": 5.67, "Al": 2.27, "O": 43.56, "N": 18.67}, "method": "One small cell of this glass, which a learned potential quenched from the melt. r²SCAN in the DFT code relaxed the atoms without spin, in a cell whose volume the potential had set, and HSE06 was run on the result. A gap lies between a cell's highest filled and lowest empty levels at Γ, so tail and defect states count. The formation energy is from the elements' crystals and O₂ and N₂ molecules, with no correction. The quench is many orders of magnitude faster than any real melt's, and the glass has no hydrogen or pores, so a deposited film may be denser or lighter. This composition may crystallise, unmix or lose nitrogen when it is really melted.", "check_against_measurements": "None of these values has been checked against measurements.", "atoms_in_the_cell": {"Al": 2, "N": 15, "O": 36, "Si": 24, "Y": 5}, "shows_crystalline_order": false, "formation_energy_ev_per_atom": -2.424, "r2scan_gap_ev": 3.172, "hse06_gap_ev": 4.057, "relaxation": {"converged": true, "steps": 8, "energy_change_ev": -0.147, "largest_force_left_ev_per_angstrom": 0.05}, "structure_from_the_learned_potential": {"cubic_cell_side_angstrom": 10.216, "positions_angstrom": {"Al": [[4.95, 7.895, 5.949], [7.1, 9.37, 8.019]], "N": [[0.311, 0.977, 3.435], [0.989, 6.45, 8.906], [8.607, 5.408, 1.008], [6.686, 4.316, 5.448], [4.018, 2.17, 6.587], [5.857, 8.114, 7.555], [2.961, 1.725, 3.969], [3.701, 1.404, 9.359], [9.109, 2.754, 5.443], [9.092, 5.606, 4.272], [7.206, 5.387, 8.464], [7.747, 0.733, 4.124], [4.124, 4.374, 3.691], [7.899, 3.339, 3.061], [0.158, 1.755, 7.847]], "O": [[1.788, 5.136, 1.885], [0.994, 9.254, 8.156], [2.004, 0.481, 6.253], [5.533, 2.108, 3.534], [2.549, 6.616, 3.865], [8.106, 8.196, 4.885], [4.925, 6.841, 9.632], [9.403, 6.848, 6.783], [7.898, 9.196, 1.049], [3.592, 4.017, 8.841], [5.187, 6.687, 4.683], [5.93, 3.045, 7.83], [3.636, 2.863, 1.54], [5.189, 9.377, 1.251], [10.106, 4.426, 7.404], [6.348, 0.048, 9.375], [8.622, 9.043, 8.715], [3.965, 6.401, 1.815], [1.279, 2.657, 0.01], [2.271, 0.732, 1.449], [3.198, 8.098, 5.897], [2.594, 8.138, 9.991], [6.674, 3.962, 0.595], [1.539, 3.059, 5.88], [5.127, 5.644, 7.177], [9.58, 0.786, 0.011], [0.49, 7.748, 4.704], [8.926, 3.291, 9.481], [5.639, 9.189, 4.755], [6.48, 5.487, 2.912], [1.624, 6.048, 6.293], [7.108, 0.049, 6.51], [0.082, 8.39, 0.38], [6.852, 1.287, 1.48], [2.495, 9.317, 3.335], [9.702, 0.111, 5.94]], "Si": [[0.115, 3.026, 6.656], [8.346, 4.094, 4.592], [10.102, 2.154, 9.502], [9.259, 7.047, 5.177], [1.884, 0.584, 3.081], [6.341, 4.531, 7.211], [1.98, 7.245, 5.261], [9.108, 9.452, 10.192], [6.561, 10.094, 0.782], [0.425, 5.956, 7.42], [0.639, 0.265, 7.1], [5.864, 6.598, 8.368], [2.65, 1.873, 5.665], [4.018, 2.739, 3.131], [7.23, 9.543, 5.002], [3.09, 5.483, 2.822], [1.125, 8.063, 9.314], [7.931, 4.553, 9.851], [9.451, 1.14, 4.632], [4.148, 2.64, 8.232], [7.093, 1.84, 2.958], [7.413, 4.587, 1.936], [2.731, 1.936, 0.457], [5.594, 5.193, 4.249]], "Y": [[3.035, 5.72, 10.009], [4.259, 8.286, 2.977], [10.163, 6.31, 2.19], [4.221, 9.348, 9.37], [6.047, 1.896, 5.863]]}}, "structure_relaxed_by_dft": {"cubic_cell_side_angstrom": 10.216, "positions_angstrom": {"Al": [[4.971, 7.869, 5.943], [7.104, 9.373, 8.031]], "N": [[0.301, 0.944, 3.41], [0.922, 6.444, 8.98], [8.617, 5.437, 1.029], [6.696, 4.331, 5.445], [4.019, 2.124, 6.564], [5.853, 8.121, 7.566], [2.972, 1.636, 3.93], [3.681, 1.424, 9.337], [9.138, 2.764, 5.432], [9.124, 5.616, 4.27], [7.203, 5.392, 8.48], [7.743, 0.741, 4.134], [4.117, 4.345, 3.682], [7.919, 3.347, 3.057], [0.203, 1.766, 7.842]], "O": [[1.812, 5.092, 1.859], [0.964, 9.243, 8.155], [1.993, 0.434, 6.244], [5.547, 2.122, 3.528], [2.426, 6.5, 3.895], [8.096, 8.186, 4.928], [4.943, 6.833, 9.657], [9.371, 6.814, 6.812], [7.912, 9.233, 1.068], [3.551, 4.039, 8.773], [5.17, 6.661, 4.674], [5.911, 3.071, 7.809], [3.629, 2.848, 1.53], [5.195, 9.418, 1.3], [10.159, 4.423, 7.379], [6.339, 0.022, 9.397], [8.615, 9.044, 8.752], [3.947, 6.424, 1.871], [1.293, 2.678, 10.213], [2.258, 0.708, 1.394], [3.233, 8.11, 5.768], [2.588, 8.13, 9.964], [6.703, 3.979, 0.595], [1.561, 2.999, 5.834], [5.138, 5.667, 7.181], [9.585, 0.826, 0.016], [0.476, 7.772, 4.763], [8.948, 3.322, 9.495], [5.655, 9.182, 4.75], [6.461, 5.48, 2.899], [1.65, 6.142, 6.404], [7.107, 0.063, 6.529], [0.103, 8.458, 0.408], [6.861, 1.324, 1.47], [2.415, 9.245, 3.242], [9.696, 0.12, 5.938]], "Si": [[0.156, 3.021, 6.636], [8.376, 4.094, 4.586], [10.123, 2.181, 9.487], [9.267, 7.049, 5.212], [1.853, 0.541, 3.015], [6.34, 4.552, 7.213], [1.968, 7.236, 5.266], [9.121, 9.494, 10.212], [6.569, 10.111, 0.797], [0.417, 5.966, 7.467], [0.63, 0.254, 7.106], [5.855, 6.604, 8.383], [2.656, 1.799, 5.628], [4.006, 2.709, 3.121], [7.234, 9.552, 5.026], [3.076, 5.464, 2.832], [1.101, 8.069, 9.332], [7.956, 4.578, 9.861], [9.461, 1.137, 4.615], [4.12, 2.651, 8.202], [7.106, 1.849, 2.958], [7.42, 4.599, 1.941], [2.719, 1.94, 0.443], [5.583, 5.171, 4.236]], "Y": [[3.046, 5.732, 10.001], [4.238, 8.305, 3.002], [0.0, 6.294, 2.204], [4.206, 9.379, 9.405], [6.06, 1.928, 5.84]]}}, "run_times": ["a learned potential's quench at 7 K/ps in LAMMPS, 4 melts to a run, 4 runs (397 to 400 atoms): 3,218 to 3,415 s each on 4 vCPUs (Intel Xeon).", "a learned potential's quench of 6 small cells in LAMMPS (82 atoms): 282 s on 4 vCPUs (AMD EPYC).", "r²SCAN relaxation, 6 runs (79 to 82 atoms): 24 to 65 s each on 16 vCPUs (Intel Xeon).", "r²SCAN single point, 6 runs (79 to 82 atoms): 9 to 14 s each on 16 vCPUs (Intel Xeon).", "HSE06 single point, 6 runs (79 to 82 atoms): 27 to 31 s each on 16 vCPUs (Intel Xeon)."]}